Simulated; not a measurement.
{"property": "segregation of a dopant, solute or vacancy to a planar fault", "host": "InP", "host_structure": "zinc-blende", "fault": "intrinsic stacking fault on (1 1 1)", "guest": "C on a site of In, at a charge of +1", "series": ["Guests on sites of In at the intrinsic stacking fault on (1 1 1) in zinc-blende InP"], "definition": "A segregation energy is that of the cell with the guest at a site, less that with it at the reference, 13.3 Å from the fault's middle. A negative one means that the fault binds the guest. The cell has a uniform background of opposite charge, and no free carriers. The record is for this charge alone, which needn't be the stable one. The fault is polar: in r²SCAN an electron's potential energy steps by +0.033 eV across it, as the height rises towards the cation face. So a positive guest lies 0.033 eV higher anywhere below the fault, until free carriers screen the step. Its energies are shifted to count from the crystal on the other side, with the repeated cell's own field taken out. Every method takes r²SCAN's step, so they agree more than they otherwise would. ", "method": "r²SCAN in VASP 6.6.1, with plane waves and PAW, in a fixed periodic cell of 192 sites, in which the faults lie 27 Å apart and the guest 14.6 Å from its images. The learned potential PET-MAD, which knows no charge, relaxed 20 starts, with the guest or its neighbours pushed off each site. r²SCAN relaxed every atom, from each ideal site and from a form off it, shaken and without symmetry. It took the PAW files P, In and C, and our own optimiser moved the atoms. Any Bader charges are critic2's, on VASP's grid, and any moments are within the PAW spheres. The plane waves had a cutoff of 500 eV, with Gaussian smearing of 0.01 eV, and energies are taken to zero width. The k-mesh was 2×2×1, shifted off Γ. Each final structure was run with and without spin, unless it had closed shells and a gap of over 0.4 eV, and the lower state kept. HSE06 and PBEsol repeated the main sites as single points on r²SCAN's structures, at 500 and 500 eV. The structures were scaled by 0.998 for PBEsol, which brings the pure host to that functional's own volume. HSE06 began from r²SCAN's spin, at the one k-point (¼, ¼, ¼) and with a coarser grid for the orbitals, and its energies add r²SCAN's change from those to its own mesh and grid. There is no spin–orbit coupling, and no vibration or temperature. Neighbours are listed out to 3.14 Å, or to 1.22 times the nearest one's distance if that is more. The clean fault's and the perfect crystal's values are from smaller cells, with their own meshes and cutoffs. VASP's warning BRMIX is harmless where it comes from starting a charged cell with neutral atoms' densities.", "known_errors": "No segregation energy has been checked against a measurement. Wider or longer cells moved ten guests' energies by 0.003 eV (3%) on average, and at most by 0.019. A search with about three times the starts, and harder shakes, changed one of 32 cases drawn at random by over 0.01 eV: an interstitial H, by 0.08. None of those guests had a lone pair. Any checks and tests that are quoted were made in another program, our DFT code, on like cells. On 33 cases in semiconductors, the two programs' segregation energies differed on average by 0.005 eV (2%) in r²SCAN and 0.004 (2%) in HSE06, and at most by 0.04 of 1.5 eV.", "segregation_energy_on_the_site_nearest_the_fault's_middle_eV": {"r2SCAN": 0.032, "HSE06": 0.018, "PBEsol": 0.017}, "agreement": "The methods agree on the sign. They span 0.015, or 67% of their mean size.", "lowest_site_near_the_fault": {"height_ang": 3.87, "segregation_energy_eV": {"r2SCAN": -0.027, "HSE06": -0.03, "PBEsol": -0.03}}, "sites": [{"height_ang": 0.43, "segregation_energy_eV": {"r2SCAN": 0.032, "HSE06": 0.018, "PBEsol": 0.017}, "r2SCAN": {"without_the_guest": {"stacking": "hexagonal", "neighbours_ang": "3 P at 2.576, 1 P at 2.581"}, "neighbours_ang": "3 P at 1.987, 1 P at 2.016", "move_off_the_site_ang": 0.03, "bader_charge_e": -0.9, "gap_on_a_mesh_that_misses_the_band_edges_eV": 1.18}}, {"height_ang": -3.01, "segregation_energy_eV": {"r2SCAN": 0.1, "HSE06": 0.088, "PBEsol": 0.09}, "r2SCAN": {"without_the_guest": {"stacking": "hexagonal", "neighbours_ang": "3 P at 2.576, 1 P at 2.581"}, "neighbours_ang": "3 P at 1.991, 1 P at 2.018", "move_off_the_site_ang": 0.01, "bader_charge_e": -0.9, "gap_on_a_mesh_that_misses_the_band_edges_eV": 1.15}}, {"height_ang": 3.87, "segregation_energy_eV": {"r2SCAN": -0.027, "HSE06": -0.03, "PBEsol": -0.03}, "r2SCAN": {"without_the_guest": {"stacking": "cubic", "neighbours_ang": "4 P at 2.574"}, "neighbours_ang": "1 P at 1.989, 3 P at 1.995", "move_off_the_site_ang": 0.01, "bader_charge_e": -0.9, "gap_on_a_mesh_that_misses_the_band_edges_eV": 1.18}}, {"height_ang": 10.73, "segregation_energy_eV": {"r2SCAN": 0.001}, "r2SCAN": {"without_the_guest": {"stacking": "cubic", "neighbours_ang": "4 P at 2.575"}, "neighbours_ang": "1 P at 1.988, 3 P at 1.996", "move_off_the_site_ang": 0.0, "bader_charge_e": -0.9, "gap_on_a_mesh_that_misses_the_band_edges_eV": 1.14}}, {"height_ang": -13.32, "role": "the reference", "stands_at_eV": 0.032, "r2SCAN": {"without_the_guest": {"stacking": "cubic", "neighbours_ang": "4 P at 2.575"}, "neighbours_ang": "1 P at 1.988, 3 P at 1.997", "move_off_the_site_ang": 0.01, "bader_charge_e": -0.9, "gap_on_a_mesh_that_misses_the_band_edges_eV": 1.12}}], "clean_fault_r2SCAN": {"energy_mJ_per_m2": 17.8, "expansion_along_the_normal_ang": 0.016, "volume_for_each_site_ang3": 26.3}, "perfect_crystal_r2SCAN": {"space_group": "F-43m (216)", "unstrained_cell_to_which_the_indices_refer": {"a_ang": 5.946, "b_ang": 5.946, "c_ang": 5.946, "alpha": 90.0, "beta": 90.0, "gamma": 90.0}, "bulk_modulus_at_fixed_shape_and_sites_GPa": 70, "unstrained_gap_on_its_own_denser_mesh_eV": 0.94}, "structures_r2SCAN": {"about": "The atoms are those nearest the guest, in Å from it, with z along the fault's normal.", "cell_ang": [[12.614, -7.283, 0.0], [0.0, 14.566, 0.0], [0.0, 0.0, 27.482]], "at_a_height_of_0.43_ang": ["C 0.000 0.000 0.000", "P -1.625 -0.939 -0.650", "P 0.001 1.878 -0.651", "P 1.627 -0.939 -0.650", "P 0.000 0.000 2.016", "In -1.992 -1.152 -3.314", "In 0.001 2.301 -3.315", "In 1.995 -1.153 -3.314", "In -4.058 0.067 0.051", "In 2.088 3.481 0.051", "In -2.086 3.483 0.051", "In 4.060 0.066 0.051", "In -1.970 -3.550 0.052", "In 1.974 -3.550 0.051", "In -2.052 -1.185 3.302", "In 0.000 2.371 3.302", "In 2.053 -1.186 3.302", "P 0.002 -0.001 -4.384"], "at_the_reference": ["C 0.000 0.000 0.000", "P 0.000 -0.002 1.988", "P 1.630 0.940 -0.666", "P 0.000 -1.882 -0.667", "P -1.631 0.940 -0.667", "In -0.001 2.371 3.269", "In -2.055 -1.188 3.269", "In 2.055 -1.188 3.269", "In 1.987 1.147 -3.331", "In -0.001 -2.295 -3.332", "In -1.988 1.147 -3.333", "In 1.989 3.539 0.020", "In 4.060 -0.048 0.020", "In -4.060 -0.048 0.020", "In -1.990 3.538 0.020", "In -2.071 -3.493 0.020", "In 2.070 -3.494 0.020"]}, "run_times": ["r²SCAN relaxation of the perfect crystal, in VASP (2 atoms): 128 s on 16 vCPUs (AMD EPYC).", "r²SCAN relaxation of a fault, with single points of it and of the perfect crystal, in VASP, 2 runs (16 to 28 atoms): 157 to 460 s each on 32 vCPUs (AMD EPYC).", "a search of a guest's sites and forms on the learned potential PET-MAD (192 atoms): 71 s on 16 vCPUs (Intel Xeon).", "r²SCAN runs of the wide cell without a guest, in VASP, 2 runs (192 atoms): 1,068 to 2,124 s each on 32 vCPUs (AMD EPYC).", "r²SCAN relaxation and single point of a guest at one site, in VASP, 10 runs (192 atoms): 2,687 to 9,850 s each on 32 vCPUs (AMD EPYC, Intel Xeon).", "HSE06 single points on r²SCAN's structures, in VASP, 4 runs (192 atoms): 3,731 to 6,467 s each on 32 vCPUs (AMD EPYC).", "PBEsol search for the perfect crystal's volume, in VASP (2 atoms): 20 s on 16 vCPUs (AMD EPYC).", "PBEsol single points on r²SCAN's structures, in VASP, 4 runs (192 atoms): 472 to 620 s each on 32 vCPUs (AMD EPYC, Intel Xeon)."]}